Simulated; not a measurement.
{"material": "Pnma Ca₂Ge(001) on I4/mmm Nd₂O₂Te(101)", "family": "junctions of semiconductors and insulators", "design": {"substrate": "Nd2O2Te", "film": "Ca2Ge", "fit": 1}, "method": "One abrupt interface between two stoichiometric slabs in vacuum, at 0 K, with the film strained to the substrate. Indices are on the axes of each space group's standard setting. Each crystal was relaxed beforehand in r²SCAN+rVV10 in VASP. The learned potential PET-MAD ranked its faces and endings, and with D3 chose the arrangement, and but for magnetic metals and some other magnets set the film's thinning and inner displacements and each slab's far face, which DFT holds as they are. r²SCAN+rVV10 in our DFT code (PAW, 480 eV, dipole correction) relaxed up to 6 Å on each side of the interface, and the same atoms of each slab alone, for up to three pairs of endings. The values are those of the pair with the highest work of separation less the cost of its two cuts, which is the potential's less what the bare slabs gain in DFT. Band edges are those of the unstrained bulk crystals in HSE06, plus any spin–orbit shift from r²SCAN in VASP, lined up by the atoms' potentials in each slab's middle, and followed to the interface along any field there.", "check_against_measurements": {"summary": "The valence offsets were compared with published measurements on 103 pairs, whatever face was measured, and the conduction offsets on 40, many of them derived from measured gaps. They were 0.91 and 0.93 eV off (root mean square). Half of the valence offsets were within 0.38 eV, but 19 missed by over 1 eV, and the worst by 3.9 eV. Sorted afterwards, those with a face that is said to be made neutral by a partly filled plane, or with a warning of a field, did no better than predicting no change, and those with a gap of over 6 eV were about 1.2 eV off. The work and the dipole are unchecked. About a fifth of the library was added after this comparison: most of its magnets, ordered alloys and semimetals, every crystal of over 24 atoms, and those with Pr, Nd or a noble gas.", "properties": {"valence offset": {"bar": "missed, with a mean error in a change of 0.92 eV, against a bar of 0.35 and 1.76 for predicting no change", "least_change_taken_as_resolved": "0.95 eV"}, "conduction offset": {"bar": "missed, with a mean error in a change of 0.70 eV, against a bar of 0.35 and 1.42 for predicting no change", "least_change_taken_as_resolved": "0.95 eV"}}}, "warnings": ["The 4f electrons of Nd are held in the core, as for a trivalent atom, by pslibrary's PAW files with an added f projector that was set by agreement with VASP.", "In real Nd₂O₂Te, 4f levels can lie inside this gap, which may then be narrower, and neither code has them.", "Nothing tests how far the two crystals would react in time, or whether this interface could be grown. Other faces, endings or oxygen contents can give very different values."], "caution": "Some of these results are doubtful; see the notes after them.", "substrate": {"formula": "Nd2O2Te", "space_group": "I4/mmm", "lattice_lengths_A": [4.046, 4.046, 12.863], "face": "(101)", "cells_in_the_ending": 1, "outer_planes_before_relaxing": "Nd, O at 0.3 Å, Te at 1.3 Å, O at 2.3 Å", "on_the_relaxed_bare_face": "each element's outermost atom lies at a depth of 0.0 Å for Nd, 0.0 Å for O and 1.1 Å for Te", "hse06_gap_eV": 2.17, "r2scan_rvv10_gap_without_spin_orbit_coupling_eV": 1.97, "spin_orbit_coupling_included": true, "bare_ionisation_energy_eV": 3.16, "bare_electron_affinity_eV": 0.99}, "film": {"formula": "Ca2Ge", "space_group": "Pnma", "lattice_lengths_A": [7.615, 4.823, 8.999], "face": "(001)", "cells_in_the_ending": 1, "outer_planes_before_relaxing": "Ca, CaGe at 0.8 Å, CaGe at 2.4 Å", "on_the_relaxed_bare_face": "each element's outermost atom lies at a depth of 0.0 Å for Ca and 0.6 Å for Ge", "note": "The lattice lengths are the unstrained crystal's, and the bare levels the strained film's.", "hse06_gap_eV": 0.69, "r2scan_rvv10_gap_without_spin_orbit_coupling_eV": 0.56, "spin_orbit_coupling_included": true, "bare_ionisation_energy_eV": 2.72, "bare_electron_affinity_eV": 2.03}, "fit": "3 cells of Ca₂Ge(001) on 4 of Nd₂O₂Te(101), with [110] along [13-1], in 109.1 Å² and 190 atoms; the film is strained by +1.8% and −2.7% in the plane and +0.7% along its normal", "values": {"valence_offset_eV": 1.89, "conduction_offset_eV": 0.41, "work_of_separation_J_per_m2": 0.98, "shortest_distance_across_A": 2.21, "interface_dipole_eV": 1.45, "alignment": "staggered (type II), with the lower conduction edge in Nd₂O₂Te and the higher valence edge in Ca₂Ge"}, "standard_errors": {}, "definitions": {"valence_offset_eV": "The film's valence edge less the substrate's.", "conduction_offset_eV": "The film's conduction edge less the substrate's.", "work_of_separation_J_per_m2": "The energy to part the interface into two relaxed slabs, with the film still strained.", "shortest_distance_across_A": "The shortest distance between an atom of the substrate and one of the film.", "interface_dipole_eV": "How far joining raises the film's levels against the substrate's, from where a common vacuum level puts them."}, "search": ["the learned potential PET-MAD, with D3's dispersion, relaxed 32 placings, and has a work of separation of 0.95 J/m² for this one", "Nd₂O₂Te ends, before relaxing and in one cell of its face, in Nd, O at 0.3 Å, Te at 1.3 Å, O at 2.3 Å", "Ca₂Ge ends, before relaxing and in one cell of its face, in Ca, CaGe at 0.8 Å, CaGe at 2.4 Å", "the potential has no spin, and was given La in place of Nd"], "other_endings": [], "bonding": "shortest distance across 2.21 Å (Ca–O, the film's atom first); contacts within 1.17 times their covalent radii and 0.7 Å of both atoms' shortest: Ca–O 3.7 per nm² at 2.21–2.37 Å, Ge–Nd 2.7 per nm² at 2.98–3.08 Å, Ca–Nd 0.9 per nm² at 3.72 Å", "structure": {"cell_A": [[-6.068, 6.742, 0.0], [-10.114, -6.742, 0.0], [0.0, 0.0, 56.0]], "symbols": "Nd O Te O Nd Nd O Te O Nd Nd O Te O Nd Nd O Te O Nd Nd O Te O Nd Nd O Te O Nd Nd O Te O Nd Nd O Te O Nd Nd O Te O Nd Nd O Te O Nd Nd O Te O Nd Nd O Te O Nd Nd O Te O Nd Nd O Te O Nd Nd O Te O Nd Nd O Te O Nd Nd O Te O Nd Nd O Te O Nd Nd O Te O Nd Nd O Te O Nd Ca Ge Ca Ca Ge Ca Ca Ge Ca Ca Ge Ca Ca Ge Ca Ca Ge Ca Ca Ge Ca Ca Ge Ca Ca Ge Ca Ca Ge Ca Ca Ge Ca Ca Ge Ca Ca Ge Ca Ca Ge Ca Ca Ge Ca Ca Ge Ca Ca Ge Ca Ca Ge Ca Ca Ge Ca Ca Ge Ca Ca Ge Ca Ca Ge Ca Ca Ge Ca Ca Ge Ca Ca Ge Ca Ca Ge Ca Ca Ge Ca Ca Ge Ca Ca Ge Ca Ca Ge Ca", "substrate_atoms": 100, "positions_from_the_learned_potential_A": [[-12.14, 0.42, 7.49], [-10.11, 1.44, 7.63], [-6.07, -2.01, 8.57], [-12.14, 1.11, 9.62], [-10.11, 2.29, 9.89], [-4.05, -0.62, 11.26], [-10.11, 0.57, 11.57], [-6.07, -3.1, 12.58], [-4.05, -0.03, 13.55], [-10.11, 1.08, 13.9], [-4.05, -1.75, 15.13], [-6.07, -0.64, 15.48], [-12.14, 2.43, 16.44], [-4.05, -1.25, 17.41], [-6.07, -0.14, 17.76], [-10.11, 3.78, 18.99], [-6.07, -1.85, 19.34], [-12.14, 1.21, 20.3], [-4.07, -2.43, 21.34], [-6.07, -1.27, 21.65], [-10.15, 2.58, 22.96], [-6.07, -2.98, 23.34], [-12.15, 0.13, 24.44], [-10.11, 3.23, 25.46], [-6.08, -2.39, 25.65], [-8.09, 0.42, 7.49], [-6.07, 1.44, 7.63], [-8.09, 4.73, 8.57], [-8.09, 1.11, 9.62], [-6.07, 2.29, 9.89], [-6.07, 6.12, 11.26], [-6.07, 0.57, 11.57], [-8.09, 3.64, 12.58], [-6.07, 6.71, 13.55], [-6.07, 1.08, 13.9], [-6.07, 4.99, 15.13], [-2.02, -0.64, 15.48], [-8.09, 2.43, 16.44], [-6.07, 5.5, 17.41], [-2.02, -0.14, 17.76], [-6.07, 3.78, 18.99], [-8.09, 4.89, 19.34], [-8.09, 1.21, 20.3], [-6.06, 4.33, 21.32], [-2.04, -1.28, 21.62], [-6.05, 2.55, 22.84], [-8.12, 3.69, 23.21], [-8.12, 0.14, 24.46], [-6.05, 3.24, 25.11], [-8.06, 4.41, 25.41], [-4.05, 0.42, 7.49], [-2.02, 1.44, 7.63], [-14.16, -2.01, 8.57], [-4.04, 1.11, 9.62], [-12.14, -4.45, 9.89], [-12.14, -0.62, 11.26], [-2.02, 0.57, 11.57], [-4.05, 3.64, 12.58], [-12.14, -0.03, 13.55], [-2.02, 1.08, 13.9], [-12.14, -1.75, 15.13], [-14.16, -0.64, 15.48], [-4.05, 2.43, 16.44], [-12.14, -1.25, 17.41], [-14.16, -0.14, 17.76], [-12.14, -2.97, 18.99], [-14.16, -1.85, 19.34], [-4.05, 1.21, 20.3], [-12.12, -2.42, 21.29], [-14.15, -1.26, 21.62], [-12.12, -4.25, 22.72], [-3.94, 3.68, 23.19], [-3.99, 0.19, 24.47], [-12.02, -3.2, 26.16], [-4.0, 4.33, 25.43], [-10.11, -6.32, 7.49], [-8.09, -5.31, 7.63], [-10.11, -2.01, 8.57], [-10.11, -5.63, 9.62], [-8.09, -4.45, 9.89], [-8.09, -0.62, 11.26], [-14.16, 0.57, 11.57], [-10.11, -3.1, 12.58], [-8.09, -0.03, 13.55], [-14.16, 1.08, 13.9], [-8.09, -1.75, 15.13], [-10.11, -0.64, 15.48], [-10.11, -4.31, 16.44], [-8.09, -1.25, 17.41], [-10.11, -0.14, 17.76], [-8.09, -2.97, 18.99], [-10.11, -1.85, 19.34], [-10.11, -5.53, 20.3], [-8.1, -2.41, 21.35], [-10.12, -1.24, 21.61], [-8.09, -4.16, 22.92], [-10.2, -3.0, 23.28], [-10.16, -6.62, 24.28], [-8.17, -3.55, 25.23], [-10.07, -2.3, 25.43], [-6.9, 5.95, 48.51], [-9.13, 4.17, 47.85], [-4.55, 2.78, 47.84], [-3.23, -0.07, 46.34], [-4.78, 5.3, 46.18], [-7.43, 3.66, 45.45], [-3.7, 2.53, 44.14], [-2.37, -0.33, 43.51], [-5.49, 5.52, 43.21], [-8.43, 3.95, 41.86], [-5.47, 3.06, 41.55], [-4.12, 0.19, 40.93], [-6.48, 5.81, 39.6], [-9.18, 4.18, 38.98], [-4.72, 2.82, 38.68], [-3.13, -0.1, 37.32], [-14.85, -1.46, 37.02], [-7.44, 3.66, 36.4], [-3.73, 2.54, 35.07], [-2.37, -0.33, 34.45], [-5.49, 5.52, 34.15], [-8.43, 3.95, 32.8], [-5.47, 3.06, 32.49], [-4.23, 0.28, 31.72], [-6.33, 6.03, 30.6], [-7.25, 4.16, 28.43], [-4.67, 2.88, 29.62], [-2.37, 0.64, 27.62], [-14.9, -1.32, 28.2], [-6.22, 1.55, 26.54], [-9.6, -3.04, 48.51], [-11.82, -4.82, 47.85], [-13.32, 0.54, 47.84], [-11.99, -2.32, 46.34], [-7.47, -3.69, 46.18], [-10.13, -5.33, 45.45], [-12.47, 0.28, 44.14], [-11.14, -2.58, 43.51], [-8.18, -3.47, 43.21], [-11.12, -5.04, 41.86], [-14.24, 0.82, 41.55], [-12.88, -2.06, 40.93], [-9.17, -3.18, 39.6], [-1.76, 1.94, 38.98], [-13.48, 0.58, 38.68], [-11.9, -2.35, 37.32], [-7.43, -3.71, 37.02], [-10.14, -5.33, 36.4], [-12.49, 0.29, 35.07], [-11.14, -2.58, 34.45], [-8.18, -3.47, 34.15], [-11.12, -5.04, 32.8], [-14.24, 0.82, 32.49], [-12.91, -2.19, 31.95], [-9.15, -3.64, 30.46], [-11.89, -4.75, 30.11], [-13.02, 0.38, 29.69], [-11.91, -2.51, 28.34], [-6.56, -3.89, 28.4], [-8.29, -5.4, 26.56], [-8.25, 1.45, 48.51], [-10.47, -0.33, 47.85], [-5.9, -1.71, 47.84], [-10.64, 2.18, 46.34], [-6.13, 0.81, 46.18], [-8.78, -0.84, 45.45], [-5.05, -1.97, 44.14], [-9.79, 1.91, 43.51], [-6.83, 1.03, 43.21], [-9.77, -0.55, 41.86], [-6.82, -1.43, 41.55], [-11.53, 2.43, 40.93], [-7.83, 1.31, 39.6], [-10.53, -0.31, 38.98], [-6.07, -1.67, 38.68], [-10.55, 2.15, 37.32], [-6.08, 0.79, 37.02], [-8.79, -0.83, 36.4], [-5.08, -1.96, 35.07], [-9.79, 1.91, 34.45], [-6.83, 1.03, 34.15], [-9.77, -0.55, 32.8], [-6.82, -1.43, 32.49], [-11.71, 2.55, 31.86], [-7.61, 1.58, 30.38], [-10.12, -0.45, 29.6], [-4.01, -2.42, 29.05], [-10.35, 1.4, 26.91], [-5.11, 0.2, 28.71], [-7.29, -1.37, 29.46]], "relaxed_positions_A": [[-12.14, 0.42, 7.49], [-10.11, 1.44, 7.63], [-6.07, -2.01, 8.57], [-12.14, 1.11, 9.62], [-10.11, 2.29, 9.89], [-4.05, -0.62, 11.26], [-10.11, 0.57, 11.57], [-6.07, -3.1, 12.58], [-4.05, -0.03, 13.55], [-10.11, 1.08, 13.9], [-4.05, -1.75, 15.13], [-6.07, -0.64, 15.48], [-12.14, 2.43, 16.44], [-4.05, -1.25, 17.41], [-6.07, -0.14, 17.76], [-10.11, 3.78, 18.99], [-6.07, -1.85, 19.34], [-12.14, 1.21, 20.3], [-4.07, -2.47, 21.29], [-6.07, -1.34, 21.63], [-10.16, 2.61, 22.97], [-6.09, -3.01, 23.28], [-12.16, 0.06, 24.27], [-10.11, 3.2, 25.34], [-6.08, -2.4, 25.62], [-8.09, 0.42, 7.49], [-6.07, 1.44, 7.63], [-8.09, 4.73, 8.57], [-8.09, 1.11, 9.62], [-6.07, 2.29, 9.89], [-6.07, 6.12, 11.26], [-6.07, 0.57, 11.57], [-8.09, 3.64, 12.58], [-6.07, 6.71, 13.55], [-6.07, 1.08, 13.9], [-6.07, 4.99, 15.13], [-2.02, -0.64, 15.48], [-8.09, 2.43, 16.44], [-6.07, 5.5, 17.41], [-2.02, -0.14, 17.76], [-6.07, 3.78, 18.99], [-8.09, 4.89, 19.34], [-8.09, 1.21, 20.3], [-6.05, 4.3, 21.28], [-2.04, -1.35, 21.6], [-6.05, 2.57, 22.84], [-8.11, 3.66, 23.14], [-8.13, 0.08, 24.29], [-6.07, 3.2, 25.04], [-8.09, 4.38, 25.33], [-4.05, 0.42, 7.49], [-2.02, 1.44, 7.63], [-14.16, -2.01, 8.57], [-4.04, 1.11, 9.62], [-12.14, -4.45, 9.89], [-12.14, -0.62, 11.26], [-2.02, 0.57, 11.57], [-4.05, 3.64, 12.58], [-12.14, -0.03, 13.55], [-2.02, 1.08, 13.9], [-12.14, -1.75, 15.13], [-14.16, -0.64, 15.48], [-4.05, 2.43, 16.44], [-12.14, -1.25, 17.41], [-14.16, -0.14, 17.76], [-12.14, -2.97, 18.99], [-14.16, -1.85, 19.34], [-4.05, 1.21, 20.3], [-12.12, -2.46, 21.25], [-14.15, -1.33, 21.6], [-12.13, -4.23, 22.75], [-3.95, 3.65, 23.16], [-4.01, 0.09, 24.25], [-12.04, -3.23, 25.98], [-4.04, 4.31, 25.41], [-10.11, -6.32, 7.49], [-8.09, -5.31, 7.63], [-10.11, -2.01, 8.57], [-10.11, -5.63, 9.62], [-8.09, -4.45, 9.89], [-8.09, -0.62, 11.26], [-14.16, 0.57, 11.57], [-10.11, -3.1, 12.58], [-8.09, -0.03, 13.55], [-14.16, 1.08, 13.9], [-8.09, -1.75, 15.13], [-10.11, -0.64, 15.48], [-10.11, -4.31, 16.44], [-8.09, -1.25, 17.41], [-10.11, -0.14, 17.76], [-8.09, -2.97, 18.99], [-10.11, -1.85, 19.34], [-10.11, -5.53, 20.3], [-8.11, -2.44, 21.3], [-10.12, -1.3, 21.58], [-8.09, -4.13, 22.91], [-10.2, -3.03, 23.22], [-10.16, -6.66, 24.18], [-8.17, -3.56, 25.17], [-10.06, -2.31, 25.35], [-6.9, 5.94, 48.41], [-9.12, 4.16, 47.76], [-4.55, 2.77, 47.75], [-3.22, -0.08, 46.24], [-4.77, 5.29, 46.08], [-7.43, 3.65, 45.36], [-3.7, 2.52, 44.04], [-2.37, -0.34, 43.42], [-5.48, 5.51, 43.11], [-8.42, 3.94, 41.76], [-5.47, 3.05, 41.46], [-4.11, 0.18, 40.84], [-6.47, 5.8, 39.51], [-9.18, 4.17, 38.88], [-4.71, 2.81, 38.58], [-3.13, -0.11, 37.23], [-14.85, -1.47, 36.93], [-7.43, 3.65, 36.3], [-3.72, 2.53, 34.97], [-2.37, -0.34, 34.35], [-5.48, 5.51, 34.05], [-8.42, 3.94, 32.7], [-5.47, 3.05, 32.4], [-4.23, 0.22, 31.61], [-6.32, 6.01, 30.51], [-7.13, 4.26, 28.25], [-4.65, 2.86, 29.49], [-2.29, 0.67, 27.47], [-14.81, -1.31, 28.09], [-6.37, 1.55, 26.49], [-9.6, -3.05, 48.41], [-11.82, -4.83, 47.76], [-13.31, 0.53, 47.75], [-11.99, -2.33, 46.24], [-7.47, -3.7, 46.08], [-10.12, -5.34, 45.36], [-12.47, 0.27, 44.04], [-11.13, -2.59, 43.42], [-8.18, -3.48, 43.11], [-11.12, -5.05, 41.76], [-14.23, 0.8, 41.46], [-12.88, -2.07, 40.84], [-9.17, -3.19, 39.51], [-1.76, 1.93, 38.88], [-13.48, 0.56, 38.58], [-11.89, -2.36, 37.23], [-7.43, -3.72, 36.93], [-10.13, -5.34, 36.3], [-12.49, 0.28, 34.97], [-11.13, -2.59, 34.35], [-8.18, -3.48, 34.05], [-11.12, -5.05, 32.7], [-14.23, 0.8, 32.4], [-12.92, -2.22, 31.9], [-9.12, -3.66, 30.31], [-11.9, -4.74, 30.01], [-12.95, 0.36, 29.62], [-11.89, -2.53, 28.19], [-6.51, -3.89, 28.28], [-8.26, -5.4, 26.49], [-8.25, 1.44, 48.41], [-10.47, -0.34, 47.76], [-5.9, -1.72, 47.75], [-10.64, 2.17, 46.24], [-6.12, 0.8, 46.08], [-8.78, -0.85, 45.36], [-5.05, -1.98, 44.04], [-9.79, 1.9, 43.42], [-6.83, 1.02, 43.11], [-9.77, -0.56, 41.76], [-6.82, -1.44, 41.46], [-11.53, 2.42, 40.84], [-7.82, 1.3, 39.51], [-10.53, -0.32, 38.88], [-6.06, -1.68, 38.58], [-10.54, 2.14, 37.23], [-6.08, 0.78, 36.93], [-8.78, -0.84, 36.3], [-5.07, -1.97, 34.97], [-9.79, 1.9, 34.35], [-6.83, 1.02, 34.05], [-9.77, -0.56, 32.7], [-6.82, -1.44, 32.4], [-11.64, 2.61, 31.76], [-7.67, 1.66, 30.27], [-10.05, -0.48, 29.41], [-3.88, -2.43, 28.97], [-10.37, 1.39, 26.85], [-5.02, 0.18, 28.47], [-7.21, -1.35, 29.35]], "largest_force_eV_per_A": 0.054}, "notes_on_the_results": {"warnings": ["The slab of Nd₂O₂Te carries a field, by which its levels are put 0.15 eV lower at the interface than in its middle. The values are less sure for that.", "The joined cell has rearranged, moving an atom of Ca in Ca₂Ge by 2.7 Å, and another search could end elsewhere."]}, "run_times": ["structure search with the learned potential PET-MAD and D3 (190 atoms): 289 s on 16 vCPUs (AMD EPYC).", "r²SCAN+rVV10 potentials and edges of a bulk crystal in our DFT code, 2 runs (5 to 12 atoms): 6 to 9 s each on 16 vCPUs (AMD EPYC, Intel Xeon).", "HSE06 band edges of a bulk crystal in our DFT code (5 atoms): 28 s on 16 vCPUs (AMD EPYC).", "HSE06 band edges of a bulk crystal in our DFT code (12 atoms): 10 s on 16 vCPUs (AMD EPYC).", "r²SCAN+rVV10 relaxation of a slab in our DFT code, 3 runs (90 to 190 atoms): 79 to 1,598 s each on 16 vCPUs (AMD EPYC, Intel Xeon).", "r²SCAN+rVV10 single point of a slab in our DFT code (190 atoms): 804 s on 60 vCPUs (Intel Xeon).", "r²SCAN+rVV10 single point of a slab in our DFT code, 2 runs (90 to 100 atoms): 87 to 103 s each on 16 vCPUs (AMD EPYC, Intel Xeon)."]}